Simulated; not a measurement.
{"film": "amorphous In–Ga–Zn oxide (In:Ga:Zn = 2:1:2)", "defect": "one added F", "series": "Added F atoms in amorphous In–Ga–Zn oxide (In:Ga:Zn = 2:1:2), from site to site", "method": "Plane-wave PAW DFT in our DFT code, at the one k-point (¼, ¼, ¼) and at the film's own fixed lattice. r²SCAN found the structures, with the middle of a smooth cutoff at 330 eV in the searches and then at 540 eV. HSE06, DD-PBE0 and HISS are single points at those structures, at 510 eV. DD-PBE0 has 1/ε∞ = 0.265 of exact exchange, by the film's calculated ε∞, and HISS is a double range-separated hybrid. An even number of electrons was relaxed without spin, and then tested for a lower magnetic state in r²SCAN, but not in the hybrids. \"HSE06, relaxed\" is no single point, but has each structure converged again in HSE06. At each charge DFT relaxed starting structures about the site. Where a first round of those gave a form of the wanted sort, with an even number of electrons, a learned potential proposed more. The lowest form of that sort was taken, which needn't be the lowest in the cell. Where hops were searched, it then settled, step by step, into any lower minimum that it reaches with its charge kept, either over less than 0.2 eV or, if that minimum is no hop away, by a way no higher than its lowest hop. The film wasn't annealed about it. Only the ion F⁻ was searched, between the film's atoms or in the place of an O that it pushes out. The first starts lay within about 3.5 Å of the chosen O, and were followed wherever they relaxed to. A hop moves the defect by over 1.5 Å, or changes which anions are bonded to each other. It keeps its charge all the way, and in r²SCAN has a barrier back of at least 0.15 eV. Ways on which the charge leaves for a band weren't aimed at, and don't count. A move of under 2.5 Å counts only if the ion both loses a metal and gains one. Changing places with an O was hardly searched. A hop may only cross the void that it's in, and leaving that can take several times as much, so the lowest doesn't show how mobile it is. A hop's barrier is r²SCAN's highest saddle over the start, with no zero-point energy or correction for images. Where it has several, those within 0.1 eV of that one were tested too, and some lower ones, as where its prefactor is large. Its rate adds the waiting time over any of them that lengthens the wait by a quarter or more in some method. An untested one may still be the slowest. A rate is along that one way, and counts no time in any minimum but the start. A hop's end may fall further. A single hop may be undone, so these aren't the activation energies of diffusion. Climbing-image nudged elastic bands (NEBs) ran towards the likeliest neighbouring minima. A saddle was sought at each hump, and any that converged was relaxed down both sides, until saddles, or NEBs with no hump, joined the two ends, or a few rounds had run. The lowest hops found are given, with each sort of end in turn. Rates are from harmonic transition-state theory with quantum modes and no thermal expansion, times Skodje and Truhlar's tunnelling factor for a parabolic barrier. A prefactor is one saddle's rate divided by exp(−barrier/kT), so it includes the zero-point energy, which the barrier leaves out. Every method's rate has r²SCAN's prefactor, in which any other mode within 15 cm⁻¹ of zero counts as 15. The modes are the whole cell's, at the lower cutoff. Structures and charges are r²SCAN's. A way that was still unjoined after a few rounds of NEBs was dropped, unless those put it under every joined hop, in which case more were run. In, Ga and Zn count as bonded to O, F or N within 2.65, 2.35 and 2.5 Å, and to Cl within 0.35 more. Two anions are bonded within 2.1 Å, or 2.3 with Cl. A metal's count of O leaves out an added O₂. Its bond to O is broken or made if it passes that length by 0.15 Å on both sides.", "film's_making": "The film is modelled by 7 cubic, periodic and stoichiometric cells of 161 atoms, with no surface and no hydrogen of their own. A learned potential cooled each from a melt, at 10 K/ps from 1,900 to 700 K, at no pressure. 1 more of this film's cells was dropped for beginning to crystallise. r²SCAN relaxed the cells to zero pressure, though a cube keeps a shear stress of about 1 GPa, and aged them: it put a vacancy (neutral, and +2) or a proton at each O, or a hydride beside each metal atom, relaxed, undid that and relaxed again, and kept any form that was over 0.04 eV lower with no O–O or metal–metal bond. A wider search can still find lower ones. A sputtered or ALD film isn't made so, and its structure may differ.", "known_errors": "At 14 sites of seven such defects in two compositions, r²SCAN's search was repeated with about twice the starts and paths. Two, of F and Cl in an O's place, found lower starts and hadn't ended. Of the others' 14 lowest barriers, eight stayed within 0.05 eV, and six fell, by 3 to 23%, so a lower hop is often missed. Converged again in cells four times as large, in r²SCAN at the lower cutoff, 13 barriers moved by 0.06 eV (root mean square; 4% of their mean), and one of them by about 20%. Another, which moves 26 atoms, didn't converge there. At the same structures, 94 r²SCAN barriers, none of them O₂'s, differed in VASP by 0.05 eV (root mean square; 4% of their mean), and the oxide ion's by 9%. Against the RPA at the same structures, 131 barriers of F, Cl, N₂ and the oxide ion differed by 8% in r²SCAN, 4% in HSE06, 5% in DD-PBE0 and 14% in HISS (root mean squares, over their mean of 1.3 eV). These defects' prefactors weren't tested, and nor was the harmonic approximation.", "lab_check": "We know of no measured barrier or rate that is surely this defect's, so these values are unchecked.", "cell": {"atoms": "In28 Ga14 Zn28 O91", "side_Å": 12.69, "film's_density_g/cm³": 6.03}, "site": "cell 7, site 71, an O that was chosen at random, apart from its cell's others", "charges": [{"charge": "−1", "start": {"it_is": "a fluoride ion", "its_anions": [{"atom": "F", "its_metals_(and_how_many_O_each_has)": "Zn at 1.98 Å (4 O), In at 2.08 Å (4 O), In at 2.56 Å (6 O)", "Bader_charge_e": -0.8}]}, "search": "21 relaxations at neighbouring places, 33 NEBs and 32 saddles, some of which may be the same", "hops": [{"hop": "F moves to another place", "its_move_Å": 2.78, "its_metals": {"kept": "In", "lost": "InZn", "gained": "Zn"}, "saddles_on_the_way": 1, "film's_change": {"furthest_move": "F by 2.78 Å", "move_over_0.5_Å": "1 F"}, "saddle": {"its_unstable_mode_moves_most": "F", "its_anions": [{"atom": "F", "its_metals_(and_how_many_O_each_has)": "Zn at 1.99 Å (4 O), In at 2.03 Å (4 O)", "Bader_charge_e": -0.81}], "atoms_within_3.5_Å_of_the_moving_F_xyz": "F 0.00 0.00 0.00; Zn -0.32 -0.03 -1.96; In 0.23 -0.70 1.89; O -2.05 0.97 -0.95; Ga -2.38 -0.75 -0.23; O 1.47 0.56 -1.96; O 2.09 0.32 1.49; O -1.85 -1.11 1.51; In 2.26 1.62 -0.32; Zn -1.20 2.53 -0.21; O -1.62 -1.61 -1.77; O 0.70 3.11 -0.07; O -0.34 0.72 3.33", "imaginary_wavenumber_cm⁻¹": 114}, "end": {"it_is": "a fluoride ion", "its_anions": [{"atom": "F", "its_metals_(and_how_many_O_each_has)": "Zn at 2.03 Å (4 O), In at 2.12 Å (4 O)", "Bader_charge_e": -0.8}]}, "end_over_the_start_eV": {"r²SCAN": -0.51, "HSE06": -0.58, "DD-PBE0": -0.58, "HISS": -0.6, "HSE06, relaxed": -0.58}, "barrier_eV": {"r²SCAN": 0.29, "HSE06": 0.28, "DD-PBE0": 0.28, "HISS": 0.29, "HSE06, relaxed": 0.29}, "barrier's_range_across_methods": {"eV": 0.01, "percent_of_their_mean": 4}, "repeats": [{"method": "Exact exchange with RPA correlation in our DFT code, on r²SCAN's orbitals, with a screening cutoff of 200 eV and at the same k-point and structures. The program warns of so coarse a mesh, but in one InGaZnO₄ cell a 2×2×2 one moved a level and two barriers of vacancies or H by under 0.01 eV (about 1% of a barrier).", "barrier_eV": 0.29}], "zero-point_change_eV": 0.0, "rates": {"100 °C": {"prefactor_THz": 1.5, "log10_of_the_rate_per_second": {"r²SCAN": 8.3, "HSE06": 8.4, "DD-PBE0": 8.4, "HISS": 8.2, "HSE06, relaxed": 8.3}, "range_in_decades": 0.1}, "250 °C": {"prefactor_THz": 1.5, "log10_of_the_rate_per_second": {"r²SCAN": 9.4, "HSE06": 9.5, "DD-PBE0": 9.5, "HISS": 9.4, "HSE06, relaxed": 9.4}, "range_in_decades": 0.1}, "400 °C": {"prefactor_THz": 1.5, "log10_of_the_rate_per_second": {"r²SCAN": 10.0, "HSE06": 10.1, "DD-PBE0": 10.1, "HISS": 10.0, "HSE06, relaxed": 10.0}, "range_in_decades": 0.1}}}], "barriers_of_the_other_hops_that_were_found,_in_r²SCAN_at_the_lower_cutoff_eV": [1.21, 1.39], "notes": ["r²SCAN's search also met a minimum 0.52 eV under the start, with the defect 3.4 Å away and 15 of the atoms moved by over 0.5 Å. That may be a gain of the film's own."]}], "note_on_the_runs": "A run of rough relaxations has up to four, with the time of all and the steps of the longest.", "run_times": ["rough r²SCAN relaxations of a search, in our DFT code, 6 runs (162 atoms): 175 to 1,198 s each on 4 vCPUs (AMD EPYC, Intel Xeon).", "rough r²SCAN bands, with their saddles and descents, in our DFT code, 33 runs (162 atoms): 156 to 3,543 s each on 4 vCPUs (AMD EPYC, AMD EPYC 9755, Intel Xeon).", "r²SCAN saddle search and single point, in our DFT code (162 atoms): 458 s on 8 vCPUs (Intel Xeon).", "single points in HSE06, DD-PBE0, HISS, with the search for lower states, in our DFT code, 3 runs (162 atoms): 38 to 41 s each on one H100.", "HSE06 saddle search and single point, in our DFT code (162 atoms): 27 s on one H100.", "r²SCAN relaxation and single point, in our DFT code, 2 runs (162 atoms): 213 to 547 s each on 8 vCPUs (AMD EPYC 9755, Intel Xeon).", "HSE06 relaxation and single point, in our DFT code, 2 runs (162 atoms): 24 s each on one H100.", "the whole cell's rough r²SCAN force constants, by finite differences, in our DFT code, 3 runs (162 atoms): 180 to 184 s each on one H100.", "single point with r²SCAN, then the RPA, in our DFT code, 2 runs (162 atoms): 87 s each on one H100."]}